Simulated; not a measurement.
{"material": "Pnma Sr₃SiO(010) on Pm-3m KHgF₃(100)", "family": "junctions of semiconductors and insulators", "design": {"substrate": "KHgF3", "film": "Sr3SiO", "fit": 1}, "method": "One abrupt interface between two stoichiometric slabs in vacuum, at 0 K, with the film strained to the substrate. Indices are on the axes of each space group's standard setting. Each crystal was relaxed beforehand in r²SCAN+rVV10 in VASP. The learned potential PET-MAD ranked its faces and endings, and with D3 chose the arrangement, and but for magnetic metals and some other magnets set the film's thinning and inner displacements and each slab's far face, which DFT holds as they are. r²SCAN+rVV10 in our DFT code (PAW, 480 eV, dipole correction) relaxed up to 6 Å on each side of the interface, and the same atoms of each slab alone, for up to three pairs of endings. The values are those of the pair with the highest work of separation less the cost of its two cuts, which is the potential's less what the bare slabs gain in DFT. Band edges are those of the unstrained bulk crystals in HSE06, plus any spin–orbit shift from r²SCAN in VASP, lined up by the atoms' potentials in each slab's middle, and followed to the interface along any field there.", "check_against_measurements": {"summary": "The valence offsets were compared with published measurements on 103 pairs, whatever face was measured, and the conduction offsets on 40, many of them derived from measured gaps. They were 0.91 and 0.93 eV off (root mean square). Half of the valence offsets were within 0.38 eV, but 19 missed by over 1 eV, and the worst by 3.9 eV. Sorted afterwards, those with a face that is said to be made neutral by a partly filled plane, or with a warning of a field, did no better than predicting no change, and those with a gap of over 6 eV were about 1.2 eV off. The work and the dipole are unchecked. About a fifth of the library was added after this comparison: most of its magnets, ordered alloys and semimetals, every crystal of over 24 atoms, and those with Pr, Nd or a noble gas.", "properties": {"valence offset": {"bar": "missed, with a mean error in a change of 0.92 eV, against a bar of 0.35 and 1.76 for predicting no change", "least_change_taken_as_resolved": "0.95 eV"}, "conduction offset": {"bar": "missed, with a mean error in a change of 0.70 eV, against a bar of 0.35 and 1.42 for predicting no change", "least_change_taken_as_resolved": "0.95 eV"}}}, "warnings": ["Nothing tests how far the two crystals would react in time, or whether this interface could be grown. Other faces, endings or oxygen contents can give very different values."], "caution": "Some of these results are doubtful; see the notes after them.", "substrate": {"formula": "KHgF3", "space_group": "Pm-3m", "lattice_lengths_A": [4.51, 4.51, 4.51], "face": "(100)", "cells_in_the_ending": 1, "outer_planes_before_relaxing": "KF, HgF₂ at 2.3 Å", "on_the_relaxed_bare_face": "each element's outermost atom lies at a depth of 0.0 Å for F, 0.2 Å for K and 2.1 Å for Hg", "hse06_gap_eV": 2.17, "r2scan_rvv10_gap_without_spin_orbit_coupling_eV": 1.03, "spin_orbit_coupling_included": true, "bare_ionisation_energy_eV": 6.35, "bare_electron_affinity_eV": 4.18}, "film": {"formula": "Sr3SiO", "space_group": "Pnma", "lattice_lengths_A": [7.107, 10.057, 7.12], "face": "(010)", "cells_in_the_ending": 1, "outer_planes_before_relaxing": "Sr₂O, Sr₂Si₂ at 2.5 Å (the cut goes through a plane of Sr₄O₂, and leaves it partly filled, with Sr₂O)", "on_the_relaxed_bare_face": "each element's outermost atom lies at a depth of 0.0 Å for Sr, 0.2 Å for O and 2.3 Å for Si", "note": "The lattice lengths are the unstrained crystal's, and the bare levels the strained film's.", "hse06_gap_eV": 0.68, "r2scan_rvv10_gap_without_spin_orbit_coupling_eV": 0.47, "spin_orbit_coupling_included": true, "bare_ionisation_energy_eV": 2.15, "bare_electron_affinity_eV": 1.46}, "fit": "2 cells of Sr₃SiO(010) on 5 of KHgF₃(100), with [101] along [012], in 101.7 Å² and 225 atoms; the film is strained by +0.3% and +0.1% in the plane and +0.0% along its normal", "values": {"valence_offset_eV": 2.66, "conduction_offset_eV": 1.17, "work_of_separation_J_per_m2": 3.52, "shortest_distance_across_A": 2.29, "interface_dipole_eV": -1.54, "alignment": "a broken gap (type III), with the lower conduction edge in KHgF₃ and the higher valence edge in Sr₃SiO"}, "standard_errors": {"valence_offset_eV": 0.2, "conduction_offset_eV": 0.2, "interface_dipole_eV": 0.2}, "definitions": {"valence_offset_eV": "The film's valence edge less the substrate's.", "conduction_offset_eV": "The film's conduction edge less the substrate's.", "work_of_separation_J_per_m2": "The energy to part the interface into two relaxed slabs, with the film still strained.", "shortest_distance_across_A": "The shortest distance between an atom of the substrate and one of the film.", "interface_dipole_eV": "How far joining raises the film's levels against the substrate's, from where a common vacuum level puts them.", "standard_errors": "Rough allowances for tied endings, a field in a slab, charge in r²SCAN's bands or a semimetal's gap on the k-mesh. They aren't statistical, and leave out the method's own error."}, "search": ["the learned potential PET-MAD, with D3's dispersion, relaxed 32 placings of 2 pairs of endings, and has a work of separation of 2.63 J/m² for this one", "KHgF₃ ends, before relaxing and in one cell of its face, in KF, HgF₂ at 2.3 Å", "Sr₃SiO ends, before relaxing and in one cell of its face, in Sr₂O, Sr₂Si₂ at 2.5 Å (the cut goes through a plane of Sr₄O₂, and leaves it partly filled, with Sr₂O)"], "other_endings": [], "bonding": "shortest distance across 2.29 Å (Sr–F, the film's atom first); contacts within 1.17 times their covalent radii and 0.7 Å of both atoms' shortest: Sr–F 20.6 per nm² at 2.29–2.59 Å, O–K 1.0 per nm² at 2.69 Å", "structure": {"cell_A": [[4.51, 9.02, 0.0], [-9.02, 4.51, 0.0], [0.0, 0.0, 60.48]], "symbols": "Hg F F K F Hg F F K F Hg F F K F Hg F F K F Hg F F K F Hg F F K F Hg F F K F Hg F F K F Hg F F K F Hg F F K F Hg F F K F Hg F F K F Hg F F K F Hg F F K F Hg F F K F Hg F F K F Hg F F K F Hg F F K F Hg F F K F Hg F F K F Hg F F K F Hg F F K F Hg F F K F Hg F F K F Hg F F K F O Sr Sr Sr Sr Si Si Sr Sr O O Sr Sr Sr Sr Si Si Sr Sr O O Sr Sr Sr Sr Si Si Sr Sr O O Sr Sr Sr Sr Si Si Sr Sr O O Sr Sr Sr Sr Si Si Sr Sr O O Sr Sr Sr Sr Si Si Sr Sr O O Sr Sr Sr Sr Si Si Sr Sr O O Sr Sr Sr Sr Si Si Sr Sr O O Sr Sr Sr Sr Si Si Sr Sr O O Sr Sr Sr Sr Si Si Sr Sr O", "substrate_atoms": 125, "positions_from_the_learned_potential_A": [[-2.27, 6.76, 6.79], [-4.52, 6.75, 6.92], [-2.27, 4.5, 6.9], [-4.52, 4.5, 8.94], [-2.26, 6.76, 9.07], [-2.26, 6.77, 11.31], [-4.51, 6.77, 11.31], [-2.26, 4.51, 11.31], [-4.51, 4.51, 13.57], [-2.26, 6.77, 13.57], [-2.26, 6.77, 15.82], [-4.51, 6.77, 15.82], [-2.26, 4.51, 15.82], [-4.51, 4.51, 18.08], [-2.26, 6.77, 18.08], [-2.26, 6.77, 20.33], [-4.51, 6.77, 20.33], [-2.26, 4.51, 20.33], [-4.92, 5.19, 22.49], [-3.11, 7.11, 22.82], [-2.2, 6.63, 24.82], [-3.82, 6.78, 26.26], [-3.42, 4.24, 24.54], [-5.64, 5.11, 26.46], [-3.91, 5.17, 28.81], [-2.27, 11.27, 6.79], [-4.52, 11.26, 6.92], [-2.27, 9.01, 6.9], [-4.52, 9.01, 8.94], [-2.26, 11.27, 9.07], [-2.26, 11.28, 11.31], [-4.51, 11.28, 11.31], [-2.26, 9.02, 11.31], [-4.51, 9.02, 13.57], [-2.26, 11.28, 13.57], [-2.26, 11.28, 15.82], [-4.51, 11.28, 15.82], [-2.26, 9.02, 15.82], [-4.51, 9.02, 18.08], [-2.26, 11.28, 18.08], [-2.26, 11.28, 20.33], [-4.51, 11.28, 20.33], [-2.26, 9.02, 20.33], [-4.7, 9.1, 22.04], [-3.38, 11.22, 22.92], [-2.04, 11.34, 24.68], [-3.53, 11.5, 26.44], [-1.88, 8.9, 26.62], [-4.61, 9.17, 26.55], [-7.09, 4.33, 28.58], [-6.78, 6.76, 6.79], [-0.01, 2.24, 6.92], [-6.78, 4.5, 6.9], [-4.52, 13.52, 8.94], [-6.77, 6.76, 9.07], [-6.77, 6.77, 11.31], [-0.0, 2.26, 11.31], [-6.77, 4.51, 11.31], [0.0, 0.0, 13.57], [-6.77, 6.77, 13.57], [-6.77, 6.77, 15.82], [-0.0, 2.26, 15.82], [-6.77, 4.51, 15.82], [0.0, 0.0, 18.08], [-6.77, 6.77, 18.08], [-6.77, 6.77, 20.33], [-0.0, 2.26, 20.33], [-6.77, 4.51, 20.33], [-0.01, 0.03, 21.89], [-6.68, 7.2, 22.65], [1.03, 2.84, 24.99], [-1.67, 0.93, 26.78], [-6.88, 4.55, 24.34], [4.19, 8.58, 25.02], [-7.09, 7.1, 28.48], [2.24, 6.76, 6.79], [-0.01, 6.75, 6.92], [2.24, 4.5, 6.9], [-0.01, 4.5, 8.94], [2.25, 6.76, 9.07], [2.26, 6.77, 11.31], [-0.0, 6.77, 11.31], [2.26, 4.51, 11.31], [-0.0, 4.51, 13.57], [2.26, 6.77, 13.57], [2.26, 6.77, 15.82], [-0.0, 6.77, 15.82], [2.26, 4.51, 15.82], [-0.0, 4.51, 18.08], [2.26, 6.77, 18.08], [2.26, 6.77, 20.33], [-0.0, 6.77, 20.33], [2.26, 4.51, 20.33], [0.24, 4.52, 22.01], [2.31, 6.39, 22.58], [1.82, 5.96, 25.04], [-0.36, 6.55, 23.76], [-1.1, 5.67, 26.85], [-2.59, 3.56, 26.99], [-0.04, 7.24, 28.89], [-2.27, 2.25, 6.79], [-0.01, 11.26, 6.92], [2.24, 9.01, 6.9], [-0.01, 9.01, 8.94], [-2.26, 2.25, 9.07], [-2.26, 2.26, 11.31], [-0.0, 11.28, 11.31], [2.26, 9.02, 11.31], [-0.0, 9.02, 13.57], [-2.26, 2.26, 13.57], [-2.26, 2.26, 15.82], [-0.0, 11.28, 15.82], [2.26, 9.02, 15.82], [-0.0, 9.02, 18.08], [-2.26, 2.26, 18.08], [-2.26, 2.26, 20.33], [-0.0, 11.28, 20.33], [2.26, 9.02, 20.33], [0.15, 8.57, 22.11], [-1.09, 2.4, 22.69], [-2.85, 2.24, 24.01], [-0.43, 10.09, 23.99], [2.08, 9.16, 23.86], [0.56, 8.83, 26.13], [-4.91, 2.54, 26.58], [-3.88, 10.25, 53.69], [-2.98, 12.22, 53.44], [-2.28, 8.8, 53.51], [-5.96, 5.99, 51.39], [-4.99, 10.06, 51.66], [-0.96, 10.98, 51.36], [3.83, 8.89, 51.32], [-2.14, 8.83, 49.23], [-2.88, 12.31, 49.25], [0.33, 7.96, 48.92], [-4.28, 10.19, 48.85], [2.68, 7.08, 48.57], [-5.63, 8.1, 48.57], [-6.85, 5.53, 46.38], [-3.84, 10.29, 46.38], [1.39, 4.71, 46.38], [-3.17, 6.95, 46.38], [-5.6, 8.07, 44.15], [2.65, 7.06, 44.15], [-4.24, 10.21, 43.86], [0.27, 7.95, 43.86], [-2.87, 12.34, 43.57], [-2.1, 8.84, 43.58], [-6.13, 5.87, 41.35], [-4.63, 10.12, 41.35], [-0.84, 11.2, 41.35], [3.71, 8.96, 41.35], [-2.1, 8.84, 39.12], [-2.87, 12.34, 39.13], [0.27, 7.95, 38.83], [-4.24, 10.21, 38.83], [2.65, 7.06, 38.55], [-5.6, 8.07, 38.54], [-6.85, 5.53, 36.32], [-3.84, 10.29, 36.32], [1.39, 4.71, 36.32], [-3.17, 6.95, 36.32], [-5.45, 7.99, 33.92], [2.6, 6.92, 34.01], [-4.18, 10.26, 33.92], [0.25, 8.0, 33.88], [-3.05, 12.49, 33.41], [-1.97, 9.15, 33.65], [-5.84, 5.77, 30.12], [-4.34, 9.9, 30.91], [-0.81, 11.32, 31.51], [3.48, 8.81, 31.51], [-2.45, 7.21, 28.35], [-2.02, 10.95, 28.26], [-3.54, 9.27, 28.9], [-1.63, 3.48, 53.69], [-0.72, 5.46, 53.44], [-0.02, 2.03, 53.51], [0.81, 8.25, 51.39], [-2.74, 3.29, 51.66], [1.29, 4.22, 51.36], [-2.93, 6.64, 51.32], [0.11, 2.06, 49.23], [-0.63, 5.54, 49.25], [-6.44, 5.7, 48.92], [-2.03, 3.42, 48.85], [-4.09, 4.82, 48.57], [1.14, 10.36, 48.57], [-0.09, 7.78, 46.38], [-1.59, 3.53, 46.38], [-0.86, 11.47, 46.38], [3.6, 9.2, 46.38], [1.17, 10.33, 44.15], [-4.12, 4.81, 44.15], [-1.98, 3.44, 43.86], [-6.5, 5.7, 43.86], [-0.62, 5.58, 43.57], [0.15, 2.08, 43.58], [0.63, 8.12, 41.35], [-2.37, 3.36, 41.35], [1.41, 4.43, 41.35], [-3.05, 6.7, 41.35], [0.15, 2.08, 39.12], [-0.62, 5.58, 39.13], [-6.49, 5.7, 38.83], [-1.98, 3.44, 38.83], [-4.12, 4.81, 38.55], [1.17, 10.33, 38.54], [-0.09, 7.78, 36.32], [-1.59, 3.53, 36.32], [-0.86, 11.47, 36.32], [3.6, 9.2, 36.32], [1.38, 10.28, 33.9], [-4.26, 4.62, 33.9], [-1.92, 3.46, 33.84], [-6.58, 5.73, 33.93], [-0.8, 5.68, 33.61], [0.28, 2.29, 33.27], [0.4, 8.02, 31.06], [-2.49, 3.72, 30.68], [1.58, 4.93, 31.58], [-3.13, 6.86, 31.84], [-0.22, 1.16, 28.63], [0.63, 4.78, 28.42], [-1.02, 3.3, 29.02]], "relaxed_positions_A": [[-2.27, 6.76, 6.79], [-4.52, 6.75, 6.92], [-2.27, 4.5, 6.9], [-4.52, 4.5, 8.94], [-2.26, 6.76, 9.07], [-2.26, 6.77, 11.31], [-4.51, 6.77, 11.31], [-2.26, 4.51, 11.31], [-4.51, 4.51, 13.57], [-2.26, 6.77, 13.57], [-2.26, 6.77, 15.82], [-4.51, 6.77, 15.82], [-2.26, 4.51, 15.82], [-4.51, 4.51, 18.08], [-2.26, 6.77, 18.08], [-2.26, 6.77, 20.33], [-4.51, 6.77, 20.33], [-2.26, 4.51, 20.33], [-4.91, 5.27, 22.43], [-2.93, 7.02, 22.6], [-2.13, 6.39, 24.65], [-3.75, 6.86, 26.41], [-3.38, 4.53, 24.48], [-5.46, 4.94, 25.98], [-3.75, 4.84, 28.89], [-2.27, 11.27, 6.79], [-4.52, 11.26, 6.92], [-2.27, 9.01, 6.9], [-4.52, 9.01, 8.94], [-2.26, 11.27, 9.07], [-2.26, 11.28, 11.31], [-4.51, 11.28, 11.31], [-2.26, 9.02, 11.31], [-4.51, 9.02, 13.57], [-2.26, 11.28, 13.57], [-2.26, 11.28, 15.82], [-4.51, 11.28, 15.82], [-2.26, 9.02, 15.82], [-4.51, 9.02, 18.08], [-2.26, 11.28, 18.08], [-2.26, 11.28, 20.33], [-4.51, 11.28, 20.33], [-2.26, 9.02, 20.33], [-4.67, 9.07, 22.07], [-3.77, 10.68, 23.93], [-1.77, 11.22, 23.27], [-3.89, 10.79, 28.43], [-1.71, 8.97, 27.9], [-3.64, 9.38, 26.09], [-6.78, 4.47, 28.28], [-6.78, 6.76, 6.79], [-0.01, 2.24, 6.92], [-6.78, 4.5, 6.9], [-4.52, 13.52, 8.94], [-6.77, 6.76, 9.07], [-6.77, 6.77, 11.31], [0.0, 2.26, 11.31], [-6.77, 4.51, 11.31], [0.0, 0.0, 13.57], [-6.77, 6.77, 13.57], [-6.77, 6.77, 15.82], [0.0, 2.26, 15.82], [-6.77, 4.51, 15.82], [0.0, 0.0, 18.08], [-6.77, 6.77, 18.08], [-6.77, 6.77, 20.33], [0.0, 2.26, 20.33], [-6.77, 4.51, 20.33], [-0.06, 0.04, 21.9], [-6.67, 7.26, 22.61], [0.94, 2.45, 24.89], [-1.54, 0.33, 26.94], [-7.16, 4.36, 23.96], [3.84, 8.21, 24.81], [-6.95, 7.12, 28.31], [2.24, 6.76, 6.79], [-0.01, 6.75, 6.92], [2.24, 4.5, 6.9], [-0.01, 4.5, 8.94], [2.25, 6.76, 9.07], [2.26, 6.77, 11.31], [0.0, 6.77, 11.31], [2.26, 4.51, 11.31], [0.0, 4.51, 13.57], [2.26, 6.77, 13.57], [2.26, 6.77, 15.82], [0.0, 6.77, 15.82], [2.26, 4.51, 15.82], [0.0, 4.51, 18.08], [2.26, 6.77, 18.08], [2.26, 6.77, 20.33], [0.0, 6.77, 20.33], [2.26, 4.51, 20.33], [0.09, 4.33, 21.93], [2.62, 6.92, 22.61], [2.02, 5.44, 25.04], [-0.11, 5.95, 23.79], [-1.01, 5.44, 26.61], [-2.22, 2.97, 26.29], [0.18, 6.96, 28.7], [-2.27, 2.25, 6.79], [-0.01, 11.26, 6.92], [2.24, 9.01, 6.9], [-0.01, 9.01, 8.94], [-2.26, 2.25, 9.07], [-2.26, 2.26, 11.31], [0.0, 11.28, 11.31], [2.26, 9.02, 11.31], [0.0, 9.02, 13.57], [-2.26, 2.26, 13.57], [-2.26, 2.26, 15.82], [0.0, 11.28, 15.82], [2.26, 9.02, 15.82], [0.0, 9.02, 18.08], [-2.26, 2.26, 18.08], [-2.26, 2.26, 20.33], [0.0, 11.28, 20.33], [2.26, 9.02, 20.33], [0.15, 8.16, 22.58], [-1.56, 2.44, 22.73], [-3.69, 2.26, 23.27], [-1.54, 8.54, 24.79], [1.71, 9.41, 24.25], [0.48, 8.77, 26.38], [-4.73, 2.44, 26.57], [-3.78, 10.26, 53.38], [-2.87, 12.23, 53.12], [-2.18, 8.81, 53.2], [-5.85, 6.0, 51.08], [-4.89, 10.07, 51.34], [-0.86, 10.99, 51.04], [3.94, 8.9, 51.01], [-2.04, 8.84, 48.92], [-2.78, 12.31, 48.94], [0.43, 7.96, 48.6], [-4.18, 10.19, 48.54], [2.78, 7.09, 48.26], [-5.52, 8.11, 48.26], [-6.75, 5.53, 46.06], [-3.74, 10.3, 46.06], [1.5, 4.72, 46.06], [-3.06, 6.95, 46.06], [-5.5, 8.08, 43.84], [2.75, 7.07, 43.84], [-4.13, 10.22, 43.55], [0.37, 7.96, 43.55], [-2.77, 12.35, 43.26], [-2.0, 8.85, 43.26], [-6.03, 5.88, 41.04], [-4.53, 10.13, 41.03], [-0.74, 11.21, 41.03], [3.81, 8.97, 41.03], [-2.0, 8.85, 38.81], [-2.77, 12.35, 38.81], [0.38, 7.96, 38.52], [-4.13, 10.22, 38.52], [2.75, 7.07, 38.23], [-5.49, 8.08, 38.23], [-6.75, 5.53, 36.0], [-3.74, 10.3, 36.01], [1.5, 4.72, 36.0], [-3.06, 6.95, 36.01], [-5.31, 7.99, 33.7], [2.66, 6.9, 33.69], [-4.09, 10.25, 33.55], [0.35, 7.98, 33.57], [-2.99, 12.54, 33.14], [-1.82, 9.22, 33.46], [-5.66, 5.94, 29.89], [-4.34, 10.0, 30.57], [-0.65, 11.26, 31.44], [3.58, 9.03, 31.41], [-2.26, 6.7, 28.23], [-1.53, 11.25, 28.44], [-3.82, 7.57, 30.17], [-1.52, 3.49, 53.38], [-0.62, 5.46, 53.12], [0.08, 2.04, 53.2], [0.91, 8.26, 51.08], [-2.63, 3.3, 51.34], [1.39, 4.22, 51.04], [-2.83, 6.64, 51.01], [0.22, 2.07, 48.92], [-0.52, 5.55, 48.94], [-6.33, 5.71, 48.6], [-1.92, 3.43, 48.54], [-3.98, 4.83, 48.26], [1.24, 10.36, 48.26], [0.02, 7.79, 46.06], [-1.49, 3.54, 46.06], [-0.76, 11.48, 46.06], [3.7, 9.21, 46.06], [1.27, 10.34, 43.84], [-4.01, 4.81, 43.84], [-1.88, 3.45, 43.55], [-6.39, 5.71, 43.55], [-0.51, 5.58, 43.26], [0.25, 2.09, 43.26], [0.74, 8.13, 41.04], [-2.27, 3.37, 41.03], [1.52, 4.44, 41.03], [-2.95, 6.71, 41.03], [0.25, 2.09, 38.81], [-0.51, 5.58, 38.81], [-6.39, 5.7, 38.52], [-1.88, 3.45, 38.52], [-4.01, 4.81, 38.23], [1.27, 10.33, 38.23], [0.02, 7.79, 36.0], [-1.49, 3.54, 36.01], [-0.76, 11.48, 36.0], [3.7, 9.21, 36.01], [1.54, 10.26, 33.66], [-4.17, 4.58, 33.64], [-1.84, 3.5, 33.57], [-6.42, 5.74, 33.63], [-0.78, 5.74, 33.28], [0.41, 2.37, 33.11], [0.57, 8.03, 30.77], [-2.33, 3.45, 30.39], [1.62, 4.82, 31.44], [-2.88, 6.96, 31.42], [0.02, 1.04, 28.46], [0.78, 4.62, 28.14], [-0.93, 3.17, 28.64]], "largest_force_eV_per_A": 0.031}, "notes_on_the_results": {"warnings": ["The slab of KHgF₃ carries a field, by which its levels are put 1.06 eV lower at the interface than in its middle. The values are less sure for that.", "Sr₃SiO's bare levels, and so the dipole, are those of its partly filled plane, and may be far from a real surface's. So may the line-up, where the crystals hardly bond.", "In r²SCAN's narrower gaps the two crystals' bands overlap, so charge that passes between them may make the offsets too small.", "The joined cell has rearranged, moving an atom of F in KHgF₃ by 3.8 Å and an atom of O in Sr₃SiO by 3.2 Å, and another search could end elsewhere.", "The crystals have begun to react or mix, and the values include that. These atoms have lost at least half of their shortest bonds to their own crystal, and are bonded to the other: 10 F of KHgF₃ (from Hg to Sr), 1 Hg of KHgF₃ (from F to Sr) and 1 Sr of Sr₃SiO (from O to F).", "Alone, the slab of KHgF₃ has rearranged, moving an atom of F by 1.5 Å. Its bare levels are that slab's, and the work is measured against it.", "Alone, the slab of Sr₃SiO has rearranged, moving an atom of Sr by 2.7 Å. Its bare levels are that slab's, and the work is measured against it."]}, "run_times": ["structure search with the learned potential PET-MAD and D3 (225 atoms): 999 s on 16 vCPUs (AMD EPYC).", "r²SCAN+rVV10 potentials and edges of a bulk crystal in our DFT code, 2 runs (5 to 20 atoms): 4 to 8 s each on 16 vCPUs (AMD EPYC).", "HSE06 band edges of a bulk crystal in our DFT code (5 atoms): 11 s on 16 vCPUs (Intel Xeon).", "HSE06 band edges of a bulk crystal in our DFT code (20 atoms): 11 s on 60 vCPUs (AMD EPYC).", "r²SCAN+rVV10 relaxation of a slab in our DFT code, 4 runs (100 to 225 atoms): 188 to 3,286 s each on 16 vCPUs (Intel Xeon).", "r²SCAN+rVV10 single point of a slab in our DFT code, 3 runs (100 to 225 atoms): 109 to 532 s each on 16 vCPUs (Intel Xeon)."]}